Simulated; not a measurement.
{"series": "Adsorption of the hydrides of C, N, O and F on hydroxylated monoclinic HfO₂(-111), with 2.3 terminal OH, 2.3 bridging OH and 2.3 H₂O per nm², beyond DFT", "what_changes": "the element", "about": "These values are gathered from the members' own records, and the series may have further members that aren't given here. A pair of members is compared in the methods that have both. The methods disagree on it if two put it in opposite orders, each by more than any stated margin, and it's otherwise too close to tell if one is within that margin. Signs are counted likewise. A percentage is null where the mean size is within the margin. Agreement between methods doesn't show that they're right.", "quantities": [{"quantity": "adsorption energy, in eV", "methods_and_checks": ["Plane-wave PAW DFT, with one adsorbate in a periodic slab's cell. A learned potential proposed the poses, r²SCAN+rVV10 relaxed the best, and the other functionals took its lowest structure, which they relaxed again on metals and left as it was elsewhere, so another form may be lower in them. Each value is for the lowest structure found in which the adsorbate stays whole, counted from the clean slab and the free adsorbate, and is negative for binding. A member that reacted in every start, or in effect in its lowest structure, is missing. Reactions weren't searched for and no barrier was calculated, so a member with no remark on a lower product may be only metastable too. Members can also differ in their cell, as each one's coverage shows, and unlike surfaces in their slab's thickness and in how fully they're ended. The methods beyond DFT are single points on r²SCAN+rVV10's structures. The RPA takes the whole slab and PBEsol's orbitals, and rSE adds renormalised single excitations. A CCSD(T)-corrected value is RPA+rSE's on the slab, or failing that r²SCAN+rVV10's, plus CCSD(T)'s difference from it on a capped cluster."], "members": [{"member": "NH3", "note": "0.8 per nm²; N bonded to the surface's Hf at 2.37 Å; in r²SCAN+rVV10 its class is unchecked against measurements; in RPA+rSE its class is unchecked against measurements", "RPA+rSE": -1.16, "RPA": -1.07, "r²SCAN+rVV10": -1.2, "rev-vdW-DF2": -1.05, "RPBE-D3": -1.0, "HSE06-D3": -1.15, "ωB97M-V": -1.18}, {"member": "H2O", "note": "0.8 per nm²; O bonded to the surface's Hf at 2.28 Å, hydrogen-bonded; in r²SCAN+rVV10 its class is unchecked against measurements; in RPA+rSE its class is unchecked against measurements", "RPA+rSE": -1.01, "RPA": -0.89, "r²SCAN+rVV10": -1.1, "rev-vdW-DF2": -0.92, "RPBE-D3": -0.77, "HSE06-D3": -1.01, "ωB97M-V": -1.03}, {"member": "HF", "note": "0.8 per nm²; hydrogen-bonded; the search also met a lower product of a reaction, at -1.79 eV in r²SCAN+rVV10; in r²SCAN+rVV10 its class is unchecked against measurements; in RPA+rSE its class is unchecked against measurements", "RPA+rSE": -0.75, "RPA": -0.61, "r²SCAN+rVV10": -0.81, "rev-vdW-DF2": -0.77, "RPBE-D3": -0.68, "HSE06-D3": -0.78, "ωB97M-V": -0.71}], "agreement": {"margin": 0.05, "all methods": {"on_each_member's_sign": {"agree": 3, "disagree": 0}, "on_each_pair's_order": {"agree": 3, "disagree": 0}}, "RPA against RPA+rSE": {"on_each_member's_sign": {"agree": 3, "disagree": 0}, "on_each_pair's_order": {"agree": 3, "disagree": 0}, "mean_difference": 0.117, "mean_absolute_difference_as_percent_of_the_mean_size": 12.0, "mean_absolute_difference_in_changes_between_members_as_percent_of_their_mean_size": 12.2}, "r²SCAN+rVV10 against RPA+rSE": {"on_each_member's_sign": {"agree": 3, "disagree": 0}, "on_each_pair's_order": {"agree": 3, "disagree": 0}, "mean_difference": -0.0633, "mean_absolute_difference_as_percent_of_the_mean_size": 6.5, "mean_absolute_difference_in_changes_between_members_as_percent_of_their_mean_size": 12.2}, "rev-vdW-DF2 against RPA+rSE": {"on_each_member's_sign": {"agree": 3, "disagree": 0}, "on_each_pair's_order": {"agree": 3, "disagree": 0}, "mean_difference": 0.06, "mean_absolute_difference_as_percent_of_the_mean_size": 7.5, "mean_absolute_difference_in_changes_between_members_as_percent_of_their_mean_size": 31.7}, "RPBE-D3 against RPA+rSE": {"on_each_member's_sign": {"agree": 3, "disagree": 0}, "on_each_pair's_order": {"agree": 3, "disagree": 0}, "mean_difference": 0.157, "mean_absolute_difference_as_percent_of_the_mean_size": 16.1, "mean_absolute_difference_in_changes_between_members_as_percent_of_their_mean_size": 41.5}, "HSE06-D3 against RPA+rSE": {"on_each_member's_sign": {"agree": 3, "disagree": 0}, "on_each_pair's_order": {"agree": 3, "disagree": 0}, "mean_difference": -0.00667, "mean_absolute_difference_as_percent_of_the_mean_size": 1.4, "mean_absolute_difference_in_changes_between_members_as_percent_of_their_mean_size": 9.8}, "ωB97M-V against RPA+rSE": {"on_each_member's_sign": {"agree": 3, "disagree": 0}, "on_each_pair's_order": {"agree": 3, "disagree": 0}, "mean_difference": 0.0, "mean_absolute_difference_as_percent_of_the_mean_size": 2.7, "mean_absolute_difference_in_changes_between_members_as_percent_of_their_mean_size": 14.6}}}]}